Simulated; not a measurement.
{"series": "Adsorption of the compounds MCl5 on chlorinated rutile TiO₂(110), with 2.6 terminal Cl and 2.6 bridging Cl per nm²", "what_changes": "the central atom M", "about": "These values are gathered from the members' own records, and the series may have further members that aren't given here. A pair of members is compared in the methods that have both. The methods disagree on it if two put it in opposite orders, each by more than any stated margin, and it's otherwise too close to tell if one is within that margin. Signs are counted likewise. A percentage is null where the mean size is within the margin. Agreement between methods doesn't show that they're right.", "quantities": [{"quantity": "adsorption energy, in eV", "methods_and_checks": ["Plane-wave PAW DFT, with one adsorbate in a periodic slab's cell. A learned potential proposed the poses, r²SCAN+rVV10 relaxed the best, and the other functionals took its lowest structure, which they relaxed again on metals and left as it was elsewhere, so another form may be lower in them. Each value is for the lowest structure found in which the adsorbate stays whole, counted from the clean slab and the free adsorbate, and is negative for binding. A member that reacted in every start, or in effect in its lowest structure, is missing. Reactions weren't searched for and no barrier was calculated, so a member with no remark on a lower product may be only metastable too. Members can also differ in their cell, as each one's coverage shows, and unlike surfaces in their slab's thickness and in how fully they're ended."], "members": [{"member": "MoCl5", "note": "0.9 per nm²; Cl bonded to the surface's Ti at 2.51 Å; its class is unchecked against measurements", "r²SCAN+rVV10": -1.09, "rev-vdW-DF2": -0.88, "RPBE-D3": -0.77, "HSE06-D3": -1.38, "ωB97M-V": -1.13}, {"member": "TaCl5", "note": "0.9 per nm²; Ta bonded to the surface's Cl at 2.54 Å; its class is unchecked against measurements", "r²SCAN+rVV10": -1.07, "rev-vdW-DF2": -0.85, "RPBE-D3": -0.72, "HSE06-D3": -1.36, "ωB97M-V": -1.16}, {"member": "WCl5", "note": "0.9 per nm²; W bonded to the surface's Cl at 2.51 Å; its class is unchecked against measurements; its own record has a doubt", "r²SCAN+rVV10": -1.2, "rev-vdW-DF2": -1.01, "RPBE-D3": -0.89, "HSE06-D3": -1.52}], "agreement": {"margin": 0.05, "all methods": {"on_each_member's_sign": {"agree": 3, "disagree": 0}, "on_each_pair's_order": {"agree": 2, "disagree": 0, "too_close_to_tell": 1}}, "rev-vdW-DF2 against r²SCAN+rVV10": {"on_each_member's_sign": {"agree": 3, "disagree": 0}, "on_each_pair's_order": {"agree": 2, "disagree": 0, "too_close_to_tell": 1}, "mean_difference": 0.207, "mean_absolute_difference_as_percent_of_the_mean_size": 18.5, "mean_absolute_difference_in_changes_between_members_as_percent_of_their_mean_size": 23.1}, "RPBE-D3 against r²SCAN+rVV10": {"on_each_member's_sign": {"agree": 3, "disagree": 0}, "on_each_pair's_order": {"agree": 2, "disagree": 0, "too_close_to_tell": 1}, "mean_difference": 0.327, "mean_absolute_difference_as_percent_of_the_mean_size": 29.2, "mean_absolute_difference_in_changes_between_members_as_percent_of_their_mean_size": 30.8}, "HSE06-D3 against r²SCAN+rVV10": {"on_each_member's_sign": {"agree": 3, "disagree": 0}, "on_each_pair's_order": {"agree": 2, "disagree": 0, "too_close_to_tell": 1}, "mean_difference": -0.3, "mean_absolute_difference_as_percent_of_the_mean_size": 26.8, "mean_absolute_difference_in_changes_between_members_as_percent_of_their_mean_size": 23.1}, "ωB97M-V against r²SCAN+rVV10": {"on_each_member's_sign": {"agree": 2, "disagree": 0}, "on_each_pair's_order": {"agree": 0, "disagree": 0, "too_close_to_tell": 1}, "mean_difference": -0.065, "mean_absolute_difference_as_percent_of_the_mean_size": 6.0, "mean_absolute_difference_in_changes_between_members_as_percent_of_their_mean_size": null}}}]}